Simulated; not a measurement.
{"material": "I4₁/amd ScPO₄(110) on Fm-3m CsH(100)", "family": "junctions of semiconductors and insulators", "design": {"substrate": "CsH", "film": "ScPO4", "fit": 1}, "method": "One abrupt interface between two stoichiometric slabs in vacuum, at 0 K, with the film strained to the substrate. Indices are on the axes of each space group's standard setting. Each crystal was relaxed beforehand in r²SCAN+rVV10 in VASP. The learned potential PET-MAD ranked its faces and endings, and with D3 chose the arrangement, and but for magnetic metals and some other magnets set the film's thinning and inner displacements and each slab's far face, which DFT holds as they are. r²SCAN+rVV10 in our DFT code (PAW, 480 eV, dipole correction) relaxed up to 6 Å on each side of the interface, and the same atoms of each slab alone, for up to three pairs of endings. The values are those of the pair with the highest work of separation less the cost of its two cuts, which is the potential's less what the bare slabs gain in DFT. Band edges are those of the unstrained bulk crystals in HSE06, plus any spin–orbit shift from r²SCAN in VASP, lined up by the atoms' potentials in each slab's middle, and followed to the interface along any field there.", "check_against_measurements": {"summary": "The valence offsets were compared with published measurements on 103 pairs, whatever face was measured, and the conduction offsets on 40, many of them derived from measured gaps. They were 0.91 and 0.93 eV off (root mean square). Half of the valence offsets were within 0.38 eV, but 19 missed by over 1 eV, and the worst by 3.9 eV. Sorted afterwards, those with a face that is said to be made neutral by a partly filled plane, or with a warning of a field, did no better than predicting no change, and those with a gap of over 6 eV were about 1.2 eV off. The work and the dipole are unchecked. About a fifth of the library was added after this comparison: most of its magnets, ordered alloys and semimetals, every crystal of over 24 atoms, and those with Pr, Nd or a noble gas.", "properties": {"valence offset": {"bar": "missed, with a mean error in a change of 0.92 eV, against a bar of 0.35 and 1.76 for predicting no change", "least_change_taken_as_resolved": "0.95 eV"}, "conduction offset": {"bar": "missed, with a mean error in a change of 0.70 eV, against a bar of 0.35 and 1.42 for predicting no change", "least_change_taken_as_resolved": "0.95 eV"}}}, "known_limit": "Our DFT code often warns that a k-mesh, which is shifted off Γ, lacks the crystal's symmetry. For 107 bulk crystals with that warning, the HSE06 gaps were within 0.1 eV of VASP's. Its effect on the slabs is untested.", "warnings": ["Nothing tests how far the two crystals would react in time, or whether this interface could be grown. Other faces, endings or oxygen contents can give very different values."], "caution": "Some of these results are doubtful; see the notes after them.", "substrate": {"formula": "CsH", "space_group": "Fm-3m", "lattice_lengths_A": [6.315, 6.315, 6.315], "face": "(100)", "cells_in_the_ending": 1, "outer_planes_before_relaxing": "CsH, CsH at 3.2 Å", "on_the_relaxed_bare_face": "each element's outermost atom lies at a depth of 0.0 Å for Cs and 0.1 Å for H", "hse06_gap_eV": 3.22, "r2scan_rvv10_gap_without_spin_orbit_coupling_eV": 2.56, "spin_orbit_coupling_included": true, "bare_ionisation_energy_eV": 3.61, "bare_electron_affinity_eV": 0.39}, "film": {"formula": "ScPO4", "space_group": "I4_1/amd", "lattice_lengths_A": [6.562, 6.562, 5.797], "face": "(110)", "cells_in_the_ending": 1, "outer_planes_before_relaxing": "O₂, ScP at 0.8 Å, O₂ at 1.7 Å, O₂ at 2.3 Å", "on_the_relaxed_bare_face": "each element's outermost atom lies at a depth of 0.0 Å for O, 0.7 Å for P and 1.0 Å for Sc", "note": "The lattice lengths are the unstrained crystal's, and the bare levels the strained film's.", "hse06_gap_eV": 6.71, "r2scan_rvv10_gap_without_spin_orbit_coupling_eV": 5.22, "spin_orbit_coupling_included": false, "bare_ionisation_energy_eV": 9.49, "bare_electron_affinity_eV": 2.78}, "fit": "3 cells of ScPO₄(110) on 4 of CsH(100), with [1-10] along [011], in 79.8 Å² and 192 atoms; the film is strained by +2.7% and −3.8% in the plane and +1.1% along its normal", "values": {"valence_offset_eV": -3.25, "conduction_offset_eV": 0.24, "work_of_separation_J_per_m2": 0.77, "shortest_distance_across_A": 1.89, "interface_dipole_eV": 2.63, "alignment": "straddling (type I), with the lower conduction edge in CsH and the higher valence edge in CsH"}, "standard_errors": {}, "definitions": {"valence_offset_eV": "The film's valence edge less the substrate's.", "conduction_offset_eV": "The film's conduction edge less the substrate's.", "work_of_separation_J_per_m2": "The energy to part the interface into two relaxed slabs, with the film still strained.", "shortest_distance_across_A": "The shortest distance between an atom of the substrate and one of the film.", "interface_dipole_eV": "How far joining raises the film's levels against the substrate's, from where a common vacuum level puts them."}, "search": ["the learned potential PET-MAD, with D3's dispersion, relaxed 32 placings, and has a work of separation of 0.81 J/m² for this one", "CsH ends, before relaxing and in one cell of its face, in CsH, CsH at 3.2 Å", "ScPO₄ ends, before relaxing and in one cell of its face, in O₂, ScP at 0.8 Å, O₂ at 1.7 Å, O₂ at 2.3 Å"], "other_endings": [], "bonding": "shortest distance across 1.89 Å (Sc–H, the film's atom first); contacts within 1.17 times their covalent radii and 0.7 Å of both atoms' shortest: Sc–H 2.5 per nm² at 1.89–1.95 Å, O–Cs 8.8 per nm² at 2.88–3.26 Å, P–Cs 2.5 per nm² at 3.70–3.85 Å", "structure": {"cell_A": [[-8.93, 0.0, 0.0], [-4.465, -8.93, 0.0], [0.0, 0.0, 50.4]], "symbols": "Cs H Cs H Cs H Cs H Cs H Cs H Cs H Cs H Cs H Cs H Cs H Cs H Cs H Cs H Cs H Cs H Cs H Cs H Cs H Cs H Cs H Cs H Cs H Cs H O O Sc P O O O O Sc P O O O O Sc P O O O O Sc P O O O O Sc P O O O O Sc P O O O O Sc P O O O O Sc P O O O O Sc P O O O O Sc P O O O O Sc P O O O O Sc P O O O O Sc P O O O O Sc P O O O O Sc P O O O O Sc P O O O O Sc P O O O O Sc P O O O O Sc P O O O O Sc P O O O O Sc P O O O O Sc P O O O O Sc P O O O O Sc P O O", "substrate_atoms": 48, "positions_from_the_learned_potential_A": [[-6.7, -2.23, 6.73], [-0.01, -0.01, 6.8], [-8.92, -4.46, 9.88], [-6.71, -2.23, 9.87], [-6.7, -2.23, 13.05], [-8.93, -4.47, 13.05], [-8.93, -4.47, 16.21], [-6.7, -2.23, 16.21], [-6.71, -2.35, 19.44], [-8.93, -4.43, 19.14], [-9.11, -4.34, 23.44], [-6.22, -3.37, 24.57], [-2.23, -2.23, 6.73], [-4.47, -0.01, 6.8], [-4.45, -4.46, 9.88], [-2.24, -2.23, 9.87], [-2.23, -2.23, 13.05], [-4.47, -4.47, 13.05], [-4.47, -4.47, 16.21], [-2.23, -2.23, 16.21], [-2.21, -2.2, 19.39], [-4.49, -4.48, 19.24], [-4.46, -4.64, 22.85], [-2.29, -2.28, 22.19], [-6.7, -6.7, 6.73], [-8.94, -4.47, 6.8], [-8.92, -8.92, 9.88], [-6.71, -6.7, 9.87], [-6.7, -6.7, 13.05], [-4.47, 0.0, 13.05], [-4.47, 0.0, 16.21], [-6.7, -6.7, 16.21], [-6.75, -6.76, 19.42], [-4.62, -0.05, 19.32], [-8.88, -8.75, 23.0], [-7.05, -6.36, 22.21], [-11.16, -6.7, 6.73], [-4.47, -4.47, 6.8], [-13.38, -8.92, 9.88], [-11.17, -6.7, 9.87], [-11.16, -6.7, 13.05], [0.0, 0.0, 13.05], [0.0, 0.0, 16.21], [-11.16, -6.7, 16.21], [-11.08, -6.57, 19.8], [-13.25, -8.93, 19.35], [-4.59, -8.91, 23.08], [-11.11, -6.63, 23.03], [-4.04, -6.97, 43.67], [-9.86, -6.25, 43.67], [-4.71, -5.13, 42.68], [-9.18, -5.12, 42.89], [-5.63, -7.18, 41.99], [-8.26, -6.05, 41.99], [-6.08, -4.6, 41.25], [-7.81, -8.62, 41.25], [-6.95, -6.61, 40.46], [-6.95, -3.64, 40.42], [-7.77, -4.63, 39.59], [-6.13, -8.6, 39.59], [-8.35, -7.12, 38.93], [-5.55, -6.11, 38.93], [-9.18, -5.12, 38.08], [-4.72, -5.12, 38.09], [-10.0, -7.11, 37.25], [-3.89, -6.12, 37.25], [-6.13, -7.61, 36.58], [-7.77, -5.62, 36.58], [-6.95, -3.64, 35.74], [-6.95, -6.61, 35.74], [-7.78, -7.6, 34.91], [-6.11, -5.62, 34.9], [-3.88, -7.11, 34.23], [-10.01, -6.11, 34.23], [-4.71, -5.12, 33.39], [-9.18, -5.12, 33.4], [-5.54, -7.11, 32.56], [-8.36, -6.12, 32.56], [-6.13, -4.63, 31.89], [-7.77, -8.59, 31.89], [-6.95, -6.61, 31.05], [-6.95, -3.64, 31.05], [-7.78, -4.62, 30.2], [-6.11, -8.61, 30.2], [-8.33, -7.05, 29.41], [-5.54, -6.1, 29.55], [-9.27, -5.12, 28.74], [-4.72, -5.11, 28.72], [-9.97, -7.03, 27.71], [-3.84, -6.07, 27.91], [-6.06, -7.71, 27.27], [-6.88, -5.68, 25.92], [-6.79, -3.5, 26.33], [-6.12, -7.01, 25.86], [-6.85, -8.16, 25.09], [-4.69, -6.88, 25.32], [-4.04, -1.01, 43.67], [-0.93, -0.3, 43.67], [-9.18, -8.1, 42.68], [-4.71, -8.1, 42.89], [-5.63, -1.22, 41.99], [-8.26, -0.1, 41.99], [-10.55, -7.58, 41.25], [-7.81, -2.67, 41.25], [-6.95, -0.66, 40.46], [-11.41, -6.61, 40.42], [-12.24, -7.6, 39.59], [-6.13, -2.64, 39.59], [-8.35, -1.16, 38.93], [-5.55, -0.15, 38.93], [-4.71, -8.1, 38.08], [-9.18, -8.1, 38.09], [-1.07, -1.15, 37.25], [-3.89, -0.16, 37.25], [-6.13, -1.65, 36.58], [-12.23, -8.59, 36.58], [-11.41, -6.61, 35.74], [-6.95, -0.66, 35.74], [-7.78, -1.65, 34.91], [-10.58, -8.6, 34.9], [-3.88, -1.16, 34.23], [-1.08, -0.16, 34.23], [-9.18, -8.1, 33.39], [-4.72, -8.1, 33.4], [-5.54, -1.15, 32.56], [-8.36, -0.16, 32.56], [-10.59, -7.61, 31.89], [-7.77, -2.64, 31.89], [-6.95, -0.66, 31.05], [-11.41, -6.61, 31.05], [-12.24, -7.6, 30.21], [-6.11, -2.65, 30.19], [-8.3, -1.23, 29.55], [-5.55, -0.09, 29.45], [-4.68, -8.14, 28.75], [-9.19, -8.04, 28.58], [-1.0, -1.26, 27.89], [-3.9, -0.12, 27.76], [-6.03, -1.59, 27.03], [-12.25, -8.62, 27.24], [-11.72, -6.64, 26.24], [-7.02, -0.63, 26.26], [-7.89, -1.66, 25.54], [-10.83, -8.5, 25.36], [-8.5, -3.99, 43.67], [-5.39, -3.28, 43.67], [-9.18, -2.15, 42.68], [-4.71, -2.15, 42.89], [-10.1, -4.2, 41.99], [-3.79, -3.07, 41.99], [-1.62, -1.63, 41.25], [-3.34, -5.64, 41.25], [-2.48, -3.64, 40.46], [-2.48, -0.66, 40.42], [-3.31, -1.65, 39.59], [-10.59, -5.62, 39.59], [-3.88, -4.14, 38.93], [-10.01, -3.13, 38.93], [-4.71, -2.15, 38.08], [-9.18, -2.15, 38.09], [-5.54, -4.13, 37.25], [-8.36, -3.14, 37.25], [-10.59, -4.63, 36.58], [-3.3, -2.64, 36.58], [-2.48, -0.66, 35.74], [-2.48, -3.64, 35.74], [-3.32, -4.62, 34.91], [-1.65, -2.65, 34.9], [-8.35, -4.13, 34.23], [-5.55, -3.14, 34.23], [-9.18, -2.15, 33.39], [-4.72, -2.15, 33.4], [-10.0, -4.13, 32.56], [-3.89, -3.14, 32.56], [-1.66, -1.65, 31.89], [-3.3, -5.62, 31.89], [-2.48, -3.64, 31.05], [-2.48, -0.66, 31.05], [-3.31, -1.62, 30.18], [-10.59, -5.64, 30.19], [-3.9, -4.11, 29.55], [-9.98, -3.18, 29.53], [-4.73, -2.11, 28.69], [-9.1, -2.23, 28.72], [-5.55, -4.15, 27.85], [-8.27, -3.23, 27.88], [-10.43, -4.56, 27.05], [-3.32, -2.68, 27.21], [-2.38, -0.76, 26.55], [-2.46, -3.6, 26.27], [-3.25, -4.63, 25.46], [-1.78, -2.51, 25.44]], "relaxed_positions_A": [[-6.7, -2.23, 6.73], [-0.01, -0.01, 6.8], [-8.92, -4.46, 9.88], [-6.71, -2.23, 9.87], [-6.7, -2.23, 13.05], [-8.93, -4.47, 13.05], [-8.93, -4.47, 16.21], [-6.7, -2.23, 16.21], [-6.67, -2.31, 19.33], [-8.95, -4.41, 19.39], [-9.04, -4.22, 23.32], [-6.21, -3.37, 24.45], [-2.23, -2.23, 6.73], [-4.47, -0.01, 6.8], [-4.45, -4.46, 9.88], [-2.24, -2.23, 9.87], [-2.23, -2.23, 13.05], [-4.47, -4.47, 13.05], [-4.47, -4.47, 16.21], [-2.23, -2.23, 16.21], [-2.26, -2.16, 19.36], [-4.46, -4.48, 19.35], [-4.36, -4.73, 22.79], [-2.38, -2.18, 22.25], [-6.7, -6.7, 6.73], [-8.94, -4.47, 6.8], [-8.92, -8.92, 9.88], [-6.71, -6.7, 9.87], [-6.7, -6.7, 13.05], [-4.47, 0.0, 13.05], [-4.47, 0.0, 16.21], [-6.7, -6.7, 16.21], [-6.73, -6.72, 19.4], [-4.62, 0.03, 19.44], [-8.91, -8.7, 22.91], [-6.9, -6.49, 22.29], [-11.16, -6.7, 6.73], [-4.47, -4.47, 6.8], [-13.38, -8.92, 9.88], [-11.17, -6.7, 9.87], [-11.16, -6.7, 13.05], [0.0, 0.0, 13.05], [0.0, 0.0, 16.21], [-11.16, -6.7, 16.21], [-11.13, -6.6, 19.3], [-13.24, -8.9, 19.61], [-4.75, -9.04, 22.97], [-10.85, -6.27, 24.31], [-4.03, -6.98, 43.58], [-9.85, -6.27, 43.58], [-4.71, -5.14, 42.59], [-9.17, -5.14, 42.8], [-5.63, -7.19, 41.9], [-8.25, -6.06, 41.91], [-6.08, -4.61, 41.16], [-7.8, -8.63, 41.16], [-6.94, -6.62, 40.37], [-6.94, -3.65, 40.33], [-7.76, -4.64, 39.5], [-6.12, -8.61, 39.5], [-8.34, -7.13, 38.84], [-5.54, -6.12, 38.84], [-9.17, -5.13, 38.0], [-4.71, -5.13, 38.0], [-9.99, -7.12, 37.16], [-3.89, -6.13, 37.16], [-6.12, -7.62, 36.49], [-7.76, -5.63, 36.49], [-6.94, -3.65, 35.66], [-6.94, -6.62, 35.65], [-7.77, -7.61, 34.82], [-6.11, -5.64, 34.82], [-3.88, -7.12, 34.14], [-10.01, -6.12, 34.14], [-4.71, -5.13, 33.31], [-9.17, -5.13, 33.31], [-5.53, -7.12, 32.47], [-8.35, -6.13, 32.47], [-6.12, -4.64, 31.8], [-7.76, -8.61, 31.8], [-6.94, -6.62, 30.96], [-6.94, -3.65, 30.96], [-7.78, -4.63, 30.13], [-6.1, -8.63, 30.12], [-8.33, -7.06, 29.35], [-5.54, -6.11, 29.48], [-9.29, -5.13, 28.62], [-4.7, -5.14, 28.64], [-9.96, -7.04, 27.63], [-3.84, -6.11, 27.83], [-6.04, -7.72, 27.17], [-6.87, -5.7, 25.85], [-6.78, -3.55, 26.24], [-6.13, -7.03, 25.77], [-6.9, -8.18, 25.02], [-4.71, -6.92, 25.19], [-4.03, -1.02, 43.58], [-0.92, -0.31, 43.58], [-9.17, -8.12, 42.59], [-4.71, -8.11, 42.8], [-5.63, -1.23, 41.9], [-8.25, -0.11, 41.91], [-10.54, -7.59, 41.16], [-7.8, -2.68, 41.16], [-6.94, -0.67, 40.37], [-11.41, -6.62, 40.33], [-12.23, -7.61, 39.5], [-6.12, -2.66, 39.5], [-8.34, -1.17, 38.84], [-5.54, -0.17, 38.84], [-4.71, -8.11, 38.0], [-9.17, -8.11, 38.0], [-1.06, -1.16, 37.16], [-3.89, -0.17, 37.16], [-6.12, -1.66, 36.49], [-12.23, -8.61, 36.49], [-11.41, -6.62, 35.66], [-6.94, -0.67, 35.65], [-7.77, -1.66, 34.82], [-10.57, -8.61, 34.82], [-3.88, -1.17, 34.14], [-1.08, -0.17, 34.14], [-9.17, -8.11, 33.31], [-4.71, -8.11, 33.31], [-5.53, -1.16, 32.47], [-8.35, -0.17, 32.47], [-10.59, -7.62, 31.8], [-7.76, -2.65, 31.8], [-6.94, -0.67, 30.96], [-11.41, -6.62, 30.96], [-12.24, -7.61, 30.14], [-6.1, -2.66, 30.13], [-8.29, -1.25, 29.49], [-5.56, -0.09, 29.38], [-4.65, -8.13, 28.63], [-9.19, -8.05, 28.51], [-0.97, -1.26, 27.8], [-3.9, -0.13, 27.7], [-6.02, -1.64, 26.95], [-12.22, -8.65, 27.15], [-11.68, -6.66, 26.03], [-7.03, -0.7, 26.17], [-7.92, -1.75, 25.51], [-10.85, -8.64, 25.21], [-8.5, -4.0, 43.58], [-5.39, -3.29, 43.58], [-9.17, -2.16, 42.59], [-4.71, -2.16, 42.8], [-10.09, -4.21, 41.9], [-3.78, -3.08, 41.91], [-1.61, -1.64, 41.16], [-3.33, -5.66, 41.16], [-2.47, -3.65, 40.37], [-2.48, -0.67, 40.33], [-3.3, -1.66, 39.5], [-10.58, -5.63, 39.5], [-3.88, -4.15, 38.84], [-10.0, -3.14, 38.84], [-4.71, -2.16, 38.0], [-9.17, -2.16, 38.0], [-5.53, -4.14, 37.16], [-8.35, -3.15, 37.16], [-10.59, -4.64, 36.49], [-3.3, -2.65, 36.49], [-2.48, -0.67, 35.66], [-2.48, -3.65, 35.65], [-3.31, -4.63, 34.82], [-1.64, -2.66, 34.82], [-8.34, -4.15, 34.14], [-5.54, -3.15, 34.14], [-9.17, -2.16, 33.31], [-4.71, -2.16, 33.31], [-9.99, -4.14, 32.47], [-3.89, -3.15, 32.47], [-1.66, -1.66, 31.8], [-3.3, -5.63, 31.8], [-2.48, -3.65, 30.96], [-2.48, -0.67, 30.96], [-3.32, -1.64, 30.12], [-10.58, -5.64, 30.12], [-3.88, -4.14, 29.49], [-9.99, -3.19, 29.46], [-4.73, -2.13, 28.61], [-9.09, -2.25, 28.64], [-5.54, -4.15, 27.8], [-8.26, -3.26, 27.83], [-10.46, -4.54, 26.96], [-3.28, -2.63, 27.23], [-2.39, -0.77, 26.48], [-2.53, -3.59, 26.24], [-3.47, -4.54, 25.53], [-1.87, -2.51, 25.36]], "largest_force_eV_per_A": 0.044}, "notes_on_the_results": {"warnings": ["The joined cell has rearranged, moving an atom of H in CsH by 2.3 Å and an atom of O in ScPO₄ by 1.9 Å, and another search could end elsewhere.", "The crystals have begun to react or mix, and the values include that. These atoms have lost at least half of their shortest bonds to their own crystal, and are bonded to the other: 1 H of CsH (from Cs to Sc).", "Alone, the slab of ScPO₄ has rearranged, moving an atom of O by 1.9 Å, much as in the joined cell. Its bare levels are that slab's, and the work is measured against it."]}, "run_times": ["structure search with the learned potential PET-MAD and D3 (192 atoms): 646 s on 16 vCPUs (Intel Xeon).", "r²SCAN+rVV10 potentials and edges of a bulk crystal in our DFT code, 2 runs (2 to 12 atoms): 3 to 5 s each on 16 vCPUs (AMD EPYC).", "HSE06 band edges of a bulk crystal in our DFT code, 2 runs (2 to 12 atoms): 4 to 14 s each on 16 vCPUs (AMD EPYC).", "r²SCAN+rVV10 relaxation of a slab in our DFT code, 3 runs (48 to 192 atoms): 18 to 637 s each on 16 vCPUs (AMD EPYC, Intel Xeon).", "r²SCAN+rVV10 single point of a slab in our DFT code, 3 runs (48 to 192 atoms): 44 to 629 s each on 16 vCPUs (Intel Xeon)."]}